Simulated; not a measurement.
{"series": "Selective deposition: Hf(MeCp)₂Me₂ [dimethylbis(methylcyclopentadienyl)hafnium] on a layer of SiMe₂(NMe₂)₂ [bis(dimethylamino)dimethylsilane] on each surface", "what_changes": "the surface", "about": "These values are gathered from the members' own records, and the series may have further members that aren't given here. A pair of members is compared in the methods that have both. The methods disagree on it if two put it in opposite orders, each by more than any stated margin, and it's otherwise too close to tell if one is within that margin. Signs are counted likewise. A percentage is null where the mean size is within the margin. Agreement between methods doesn't show that they're right.", "quantities": [{"quantity": "the whole precursor's adsorption energy on the full layer, in eV", "methods_and_checks": ["Plane-wave PAW DFT on slabs in the DFT code. Learned potentials proposed the structures, r²SCAN+rVV10 converged them, and any other method is a single point on those. Energies have no zero-point terms. Each member has the fastest of its searched reactions, by transition-state theory at 250 °C and 10 Pa, so the sort can change along the series. A product can fall back until its by-product leaves, or until a further step uses it up, which is assumed to take a second. An H atom that splits off an arriving molecule on a metal is assumed not to return. The layer is one packing in a small periodic cell, on an ideal slab, and a missing molecule repeats in every cell. A real layer has a range of gaps, and boundaries and dirt, and can spread aside to make room. A co-reactant can also change it, as by hydrolysing a silane's remaining ligands. So these numbers don't say whether a real film grows. No barrier in a layer has been checked against a measurement. Forty cases on layers were searched again, from another seed and with twice the effort. In r²SCAN+rVV10, 76 bound states moved by 0.06 eV on average (5% of the binding), and three were lower by 0.2 to 0.9 eV. 126 reactions' tops moved by 0.15 eV (13% of their mean distance from the gas's level): 12 were lower by 0.2 to 1.3 eV, and 14 higher by 0.2 to 1.0. So the fastest rate at 250 °C moved over a hundredfold on 17 of 75 faces. Both searches share their potentials and their rules for sites, and can miss the same path. These are calculated steps on ideal slabs, and no forecast of whether or where a film grows, even where the methods agree. A rule that we built on such steps called 22 of 50 published cases of selective deposition rightly (44%), where always saying “no selectivity” gets 25."], "members": [{"member": "amorphous HfO₂ with 6.7 OH per nm²", "r²SCAN+rVV10": -0.67, "rev-vdW-DF2": -0.6, "optB88-vdW": -0.94, "HSE06-D3(BJ)": -0.82, "ωB97M-V": -0.82}, {"member": "amorphous SiO₂ with 4.1 OH per nm²", "r²SCAN+rVV10": -0.88, "rev-vdW-DF2": -0.82, "optB88-vdW": -1.21, "HSE06-D3(BJ)": -0.97, "ωB97M-V": -1.01}, {"member": "bare W(110)", "r²SCAN+rVV10": -0.7, "rev-vdW-DF2": -0.58, "optB88-vdW": -0.84}], "agreement": {"margin": 0.1, "all methods": {"on_each_member's_sign": {"agree": 3, "disagree": 0}, "on_each_pair's_order": {"agree": 2, "disagree": 0, "too_close_to_tell": 1}}, "rev-vdW-DF2 against r²SCAN+rVV10": {"on_each_member's_sign": {"agree": 3, "disagree": 0}, "on_each_pair's_order": {"agree": 2, "disagree": 0, "too_close_to_tell": 1}, "mean_difference": 0.0833, "mean_absolute_difference_as_percent_of_the_mean_size": 11.1, "mean_absolute_difference_in_changes_between_members_as_percent_of_their_mean_size": 28.6}, "optB88-vdW against r²SCAN+rVV10": {"on_each_member's_sign": {"agree": 3, "disagree": 0}, "on_each_pair's_order": {"agree": 2, "disagree": 0, "too_close_to_tell": 1}, "mean_difference": -0.247, "mean_absolute_difference_as_percent_of_the_mean_size": 32.9, "mean_absolute_difference_in_changes_between_members_as_percent_of_their_mean_size": 90.5}, "HSE06-D3(BJ) against r²SCAN+rVV10": {"on_each_member's_sign": {"agree": 2, "disagree": 0}, "on_each_pair's_order": {"agree": 1, "disagree": 0}, "mean_difference": -0.12, "mean_absolute_difference_as_percent_of_the_mean_size": 15.5, "mean_absolute_difference_in_changes_between_members_as_percent_of_their_mean_size": 28.6}, "ωB97M-V against r²SCAN+rVV10": {"on_each_member's_sign": {"agree": 2, "disagree": 0}, "on_each_pair's_order": {"agree": 1, "disagree": 0}, "mean_difference": -0.14, "mean_absolute_difference_as_percent_of_the_mean_size": 18.1, "mean_absolute_difference_in_changes_between_members_as_percent_of_their_mean_size": 9.5}}}, {"quantity": "the energy of the fastest reaction's top on the full layer, from the reactants, in eV", "methods_and_checks": ["Plane-wave PAW DFT on slabs in the DFT code. Learned potentials proposed the structures, r²SCAN+rVV10 converged them, and any other method is a single point on those. Energies have no zero-point terms. Each member has the fastest of its searched reactions, by transition-state theory at 250 °C and 10 Pa, so the sort can change along the series. A product can fall back until its by-product leaves, or until a further step uses it up, which is assumed to take a second. An H atom that splits off an arriving molecule on a metal is assumed not to return. The layer is one packing in a small periodic cell, on an ideal slab, and a missing molecule repeats in every cell. A real layer has a range of gaps, and boundaries and dirt, and can spread aside to make room. A co-reactant can also change it, as by hydrolysing a silane's remaining ligands. So these numbers don't say whether a real film grows. No barrier in a layer has been checked against a measurement. Forty cases on layers were searched again, from another seed and with twice the effort. In r²SCAN+rVV10, 76 bound states moved by 0.06 eV on average (5% of the binding), and three were lower by 0.2 to 0.9 eV. 126 reactions' tops moved by 0.15 eV (13% of their mean distance from the gas's level): 12 were lower by 0.2 to 1.3 eV, and 14 higher by 0.2 to 1.0. So the fastest rate at 250 °C moved over a hundredfold on 17 of 75 faces. Both searches share their potentials and their rules for sites, and can miss the same path. These are calculated steps on ideal slabs, and no forecast of whether or where a film grows, even where the methods agree. A rule that we built on such steps called 22 of 50 published cases of selective deposition rightly (44%), where always saying “no selectivity” gets 25."], "members": [{"member": "amorphous HfO₂ with 6.7 OH per nm²", "note": "O–H* + Hf(MeCp)₂Me₂ → O–Hf(MeCp)₂Me* + CH₄. Somewhere on its path other bonds changed too, or an inhibitor was pushed up.", "r²SCAN+rVV10": 1.02, "rev-vdW-DF2": 1.31, "optB88-vdW": 0.86, "HSE06-D3(BJ)": 0.96, "ωB97M-V": 0.87}, {"member": "amorphous SiO₂ with 4.1 OH per nm²", "note": "O–H* + Hf(MeCp)₂Me₂ → O–Hf(MeCp)₂Me* + CH₄.", "r²SCAN+rVV10": 0.65, "rev-vdW-DF2": 0.89, "optB88-vdW": 0.48, "HSE06-D3(BJ)": 0.81, "ωB97M-V": 0.49}, {"member": "bare W(110)", "note": "Hf(MeCp)₂Me₂ → C₁₄H₁₉Hf* + H*, by C–H scission. Somewhere on its path inhibitors have moved across the face, with no barrier calculated for that.", "r²SCAN+rVV10": 0.9, "rev-vdW-DF2": 1.09, "optB88-vdW": 0.88}], "agreement": {"margin": 0.1, "all methods": {"on_each_member's_sign": {"agree": 3, "disagree": 0}, "on_each_pair's_order": {"agree": 2, "disagree": 0, "too_close_to_tell": 1}}, "rev-vdW-DF2 against r²SCAN+rVV10": {"on_each_member's_sign": {"agree": 3, "disagree": 0}, "on_each_pair's_order": {"agree": 3, "disagree": 0}, "mean_difference": 0.24, "mean_absolute_difference_as_percent_of_the_mean_size": 28.0, "mean_absolute_difference_in_changes_between_members_as_percent_of_their_mean_size": 27.0}, "optB88-vdW against r²SCAN+rVV10": {"on_each_member's_sign": {"agree": 3, "disagree": 0}, "on_each_pair's_order": {"agree": 2, "disagree": 0, "too_close_to_tell": 1}, "mean_difference": -0.117, "mean_absolute_difference_as_percent_of_the_mean_size": 13.6, "mean_absolute_difference_in_changes_between_members_as_percent_of_their_mean_size": 40.5}, "HSE06-D3(BJ) against r²SCAN+rVV10": {"on_each_member's_sign": {"agree": 2, "disagree": 0}, "on_each_pair's_order": {"agree": 1, "disagree": 0}, "mean_difference": 0.05, "mean_absolute_difference_as_percent_of_the_mean_size": 13.2, "mean_absolute_difference_in_changes_between_members_as_percent_of_their_mean_size": 59.5}, "ωB97M-V against r²SCAN+rVV10": {"on_each_member's_sign": {"agree": 2, "disagree": 0}, "on_each_pair's_order": {"agree": 1, "disagree": 0}, "mean_difference": -0.155, "mean_absolute_difference_as_percent_of_the_mean_size": 18.6, "mean_absolute_difference_in_changes_between_members_as_percent_of_their_mean_size": 2.7}}}, {"quantity": "the whole precursor's adsorption energy on the layer with one molecule missing, in eV", "methods_and_checks": ["Plane-wave PAW DFT on slabs in the DFT code. Learned potentials proposed the structures, r²SCAN+rVV10 converged them, and any other method is a single point on those. Energies have no zero-point terms. Each member has the fastest of its searched reactions, by transition-state theory at 250 °C and 10 Pa, so the sort can change along the series. A product can fall back until its by-product leaves, or until a further step uses it up, which is assumed to take a second. An H atom that splits off an arriving molecule on a metal is assumed not to return. The layer is one packing in a small periodic cell, on an ideal slab, and a missing molecule repeats in every cell. A real layer has a range of gaps, and boundaries and dirt, and can spread aside to make room. A co-reactant can also change it, as by hydrolysing a silane's remaining ligands. So these numbers don't say whether a real film grows. No barrier in a layer has been checked against a measurement. Forty cases on layers were searched again, from another seed and with twice the effort. In r²SCAN+rVV10, 76 bound states moved by 0.06 eV on average (5% of the binding), and three were lower by 0.2 to 0.9 eV. 126 reactions' tops moved by 0.15 eV (13% of their mean distance from the gas's level): 12 were lower by 0.2 to 1.3 eV, and 14 higher by 0.2 to 1.0. So the fastest rate at 250 °C moved over a hundredfold on 17 of 75 faces. Both searches share their potentials and their rules for sites, and can miss the same path. These are calculated steps on ideal slabs, and no forecast of whether or where a film grows, even where the methods agree. A rule that we built on such steps called 22 of 50 published cases of selective deposition rightly (44%), where always saying “no selectivity” gets 25."], "members": [{"member": "amorphous HfO₂ with 6.7 OH per nm²", "r²SCAN+rVV10": -1.31, "rev-vdW-DF2": -1.15, "optB88-vdW": -1.56, "HSE06-D3(BJ)": -1.61, "ωB97M-V": -1.44}, {"member": "amorphous SiO₂ with 4.1 OH per nm²", "r²SCAN+rVV10": -0.87, "rev-vdW-DF2": -0.8, "optB88-vdW": -1.23, "HSE06-D3(BJ)": -1.02, "ωB97M-V": -1.05}, {"member": "bare W(110)", "r²SCAN+rVV10": -1.94, "rev-vdW-DF2": -1.51, "optB88-vdW": -1.35}], "agreement": {"margin": 0.1, "all methods": {"on_each_member's_sign": {"agree": 3, "disagree": 0}, "on_each_pair's_order": {"agree": 2, "disagree": 1}}, "rev-vdW-DF2 against r²SCAN+rVV10": {"on_each_member's_sign": {"agree": 3, "disagree": 0}, "on_each_pair's_order": {"agree": 3, "disagree": 0}, "mean_difference": 0.22, "mean_absolute_difference_as_percent_of_the_mean_size": 16.0, "mean_absolute_difference_in_changes_between_members_as_percent_of_their_mean_size": 33.6}, "optB88-vdW against r²SCAN+rVV10": {"on_each_member's_sign": {"agree": 3, "disagree": 0}, "on_each_pair's_order": {"agree": 2, "disagree": 1}, "mean_difference": -0.00667, "mean_absolute_difference_as_percent_of_the_mean_size": 29.1, "mean_absolute_difference_in_changes_between_members_as_percent_of_their_mean_size": 88.8}, "HSE06-D3(BJ) against r²SCAN+rVV10": {"on_each_member's_sign": {"agree": 2, "disagree": 0}, "on_each_pair's_order": {"agree": 1, "disagree": 0}, "mean_difference": -0.225, "mean_absolute_difference_as_percent_of_the_mean_size": 20.6, "mean_absolute_difference_in_changes_between_members_as_percent_of_their_mean_size": 34.1}, "ωB97M-V against r²SCAN+rVV10": {"on_each_member's_sign": {"agree": 2, "disagree": 0}, "on_each_pair's_order": {"agree": 1, "disagree": 0}, "mean_difference": -0.155, "mean_absolute_difference_as_percent_of_the_mean_size": 14.2, "mean_absolute_difference_in_changes_between_members_as_percent_of_their_mean_size": 11.4}}}, {"quantity": "the energy of the fastest reaction's top on the layer with one molecule missing, from the reactants, in eV", "methods_and_checks": ["Plane-wave PAW DFT on slabs in the DFT code. Learned potentials proposed the structures, r²SCAN+rVV10 converged them, and any other method is a single point on those. Energies have no zero-point terms. Each member has the fastest of its searched reactions, by transition-state theory at 250 °C and 10 Pa, so the sort can change along the series. A product can fall back until its by-product leaves, or until a further step uses it up, which is assumed to take a second. An H atom that splits off an arriving molecule on a metal is assumed not to return. The layer is one packing in a small periodic cell, on an ideal slab, and a missing molecule repeats in every cell. A real layer has a range of gaps, and boundaries and dirt, and can spread aside to make room. A co-reactant can also change it, as by hydrolysing a silane's remaining ligands. So these numbers don't say whether a real film grows. No barrier in a layer has been checked against a measurement. Forty cases on layers were searched again, from another seed and with twice the effort. In r²SCAN+rVV10, 76 bound states moved by 0.06 eV on average (5% of the binding), and three were lower by 0.2 to 0.9 eV. 126 reactions' tops moved by 0.15 eV (13% of their mean distance from the gas's level): 12 were lower by 0.2 to 1.3 eV, and 14 higher by 0.2 to 1.0. So the fastest rate at 250 °C moved over a hundredfold on 17 of 75 faces. Both searches share their potentials and their rules for sites, and can miss the same path. These are calculated steps on ideal slabs, and no forecast of whether or where a film grows, even where the methods agree. A rule that we built on such steps called 22 of 50 published cases of selective deposition rightly (44%), where always saying “no selectivity” gets 25."], "members": [{"member": "amorphous HfO₂ with 6.7 OH per nm²", "note": "O–H* + Hf(MeCp)₂Me₂ → O–Hf(MeCp)₂Me* + CH₄.", "r²SCAN+rVV10": -0.27, "rev-vdW-DF2": -0.09, "optB88-vdW": -0.51, "HSE06-D3(BJ)": -0.45, "ωB97M-V": -0.27}, {"member": "amorphous SiO₂ with 4.1 OH per nm²", "note": "O–H* + Hf(MeCp)₂Me₂ → O–Hf(MeCp)₂Me* + CH₄.", "r²SCAN+rVV10": -0.03, "rev-vdW-DF2": 0.1, "optB88-vdW": -0.33, "HSE06-D3(BJ)": -0.1, "ωB97M-V": -0.13}, {"member": "bare W(110)", "note": "Hf(MeCp)₂Me₂ → C₁₄H₁₉Hf* + H*, by C–H scission.", "r²SCAN+rVV10": -1.71, "rev-vdW-DF2": -1.27, "optB88-vdW": -1.08}], "agreement": {"margin": 0.1, "all methods": {"on_each_member's_sign": {"agree": 1, "disagree": 0, "too_close_to_tell": 2}, "on_each_pair's_order": {"agree": 3, "disagree": 0}}, "rev-vdW-DF2 against r²SCAN+rVV10": {"on_each_member's_sign": {"agree": 1, "disagree": 0, "too_close_to_tell": 2}, "on_each_pair's_order": {"agree": 3, "disagree": 0}, "mean_difference": 0.25, "mean_absolute_difference_as_percent_of_the_mean_size": 37.3, "mean_absolute_difference_in_changes_between_members_as_percent_of_their_mean_size": 18.5}, "optB88-vdW against r²SCAN+rVV10": {"on_each_member's_sign": {"agree": 2, "disagree": 0, "too_close_to_tell": 1}, "on_each_pair's_order": {"agree": 3, "disagree": 0}, "mean_difference": 0.03, "mean_absolute_difference_as_percent_of_the_mean_size": 58.2, "mean_absolute_difference_in_changes_between_members_as_percent_of_their_mean_size": 55.4}, "HSE06-D3(BJ) against r²SCAN+rVV10": {"on_each_member's_sign": {"agree": 1, "disagree": 0, "too_close_to_tell": 1}, "on_each_pair's_order": {"agree": 1, "disagree": 0}, "mean_difference": -0.125, "mean_absolute_difference_as_percent_of_the_mean_size": 83.3, "mean_absolute_difference_in_changes_between_members_as_percent_of_their_mean_size": 45.8}, "ωB97M-V against r²SCAN+rVV10": {"on_each_member's_sign": {"agree": 1, "disagree": 0, "too_close_to_tell": 1}, "on_each_pair's_order": {"agree": 1, "disagree": 0}, "mean_difference": -0.05, "mean_absolute_difference_as_percent_of_the_mean_size": 33.3, "mean_absolute_difference_in_changes_between_members_as_percent_of_their_mean_size": 41.7}}}]}